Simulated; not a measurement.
{"material": "P6₃/mmc Hf(0001) on Fm-3m HfO₂(111)", "family": "metals on semiconductors and insulators", "design": {"substrate": "HfO2 Fm-3m", "film": "Hf", "fit": 1}, "method": "One abrupt interface between two stoichiometric slabs in vacuum, at 0 K, with the film strained to the substrate. Indices are on the axes of each space group's standard setting. Each crystal was relaxed beforehand in r²SCAN+rVV10 in VASP. The learned potential PET-MAD ranked its faces and endings, and with D3 chose the arrangement, and but for magnetic metals and some other magnets set the film's thinning and inner displacements and each slab's far face, which DFT holds as they are. r²SCAN+rVV10 in our DFT code (PAW, 480 eV, dipole correction) relaxed up to 6 Å on each side of the interface, and the same atoms of each slab alone, for up to three pairs of endings. The values are those of the pair with the highest work of separation less the cost of its two cuts, which is the potential's less what the bare slabs gain in DFT. Band edges are those of the unstrained bulk crystals in HSE06, plus any spin–orbit shift from r²SCAN in VASP, lined up by the atoms' potentials in each slab's middle, and followed to the interface along any field there.", "check_against_measurements": {"summary": "The barriers were compared with published measurements on 249 pairs, whatever face was measured and with a pair's two barriers related by its measured gap, and were 0.45 eV off for electrons and 0.53 for holes (root mean square), with the largest misses on wide gaps. Their differences between two substrates under one metal beat predicting none, though for electrons only narrowly without the gaps of over 5 eV, but those between two metals on one substrate didn't: they were 0.44 eV off against 0.38, though 70% of those measured at 0.2 eV or more had the right sign. The works were compared with those of 62 pairs, mostly from liquid drops on ceramics or glass and then raised by 28% (the median by which the solid metals' calculated surface energies exceed their liquids' measured surface tensions), and were 0.76 J/m² too high on average, most of all on nitrides, SiC and diamond, and their differences were worse than predicting none (1.04 against 0.54 J/m²). The dipole is unchecked. Where two metals' barriers were calculated to differ by 0.65 eV or more, the measured difference was typically a third of that, so a ranking of metals is the calculation's, and may not hold in real contacts. The 25 electron barriers that were calculated at 0.6 eV or less, with 1.5 eV or more for holes, were 0.5 eV too low on average. About a fifth of the library was added after this comparison: most of its magnets, ordered alloys and semimetals, every crystal of over 24 atoms, and those with Pr, Nd or a noble gas. Eleven electron barriers with those metals, seven of them Cr's, were then 0.77 eV off, or 0.43 without Cr on BN, which was 2.2 eV too low. Three more were stopped unfinished.", "properties": {"electron barrier": {"bar": "missed, with an error in a change of substrate of 0.63 eV, against a bar of 0.40 and 1.31 for predicting no change", "least_change_taken_as_resolved": "0.65 eV"}, "hole barrier": {"bar": "missed, with an error in a change of substrate of 0.80 eV, against a bar of 0.40 and 1.71 for predicting no change", "least_change_taken_as_resolved": "0.8 eV"}}, "failed": {"a barrier's change between two metals on one substrate": "an error of 0.44 eV, against a bar of 0.40 and 0.38 for predicting no change", "work of separation": "an error in a change of 1.04 J/m², against a bar of 0.45 and 0.54 for predicting no change"}}, "known_limit": "Against measurements of liquid metals on crystals with a gap, this method's works of separation did worse than predicting no change. They are those of ideal, clean faces, and can be many times the measured ones, above all on diamond, SiC and nitrides. Our DFT code often warns that a k-mesh, which is shifted off Γ, lacks the crystal's symmetry. For 107 bulk crystals with that warning, the HSE06 gaps were within 0.1 eV of VASP's. Its effect on the slabs is untested.", "warnings": ["Nothing tests how far the two crystals would react in time, or whether this interface could be grown. Other faces, endings or oxygen contents can give very different values."], "caution": "Some of these results are doubtful; see the notes after them.", "substrate": {"formula": "HfO2", "space_group": "Fm-3m", "lattice_lengths_A": [5.038, 5.038, 5.038], "face": "(111)", "cells_in_the_ending": 1, "outer_planes_before_relaxing": "O, Hf at 0.7 Å, O at 1.5 Å, O at 2.9 Å", "on_the_relaxed_bare_face": "each element's outermost atom lies at a depth of 0.0 Å for O and 0.8 Å for Hf", "hse06_gap_eV": 5.43, "r2scan_rvv10_gap_without_spin_orbit_coupling_eV": 4.29, "spin_orbit_coupling_included": true, "bare_ionisation_energy_eV": 7.87, "bare_electron_affinity_eV": 2.43}, "film": {"formula": "Hf", "space_group": "P6_3/mmc", "lattice_lengths_A": [3.183, 3.183, 5.022], "face": "(0001)", "cells_in_the_ending": 1, "outer_planes_before_relaxing": "Hf, Hf at 2.5 Å", "note": "The lattice lengths are the unstrained crystal's, and the bare levels the strained film's.", "bare_work_function_eV": 4.73}, "fit": "4 cells of Hf(0001) on 3 of HfO₂(111), with [2-1-10] along [1-21], in 33.0 Å² and 83 atoms; the film is strained by −3.1% and −3.1% in the plane and +1.2% along its normal", "values": {"electron_barrier_eV": 0.92, "hole_barrier_eV": 4.52, "work_of_separation_J_per_m2": 2.1, "shortest_distance_across_A": 2.1, "interface_dipole_eV": 1.38}, "standard_errors": {}, "definitions": {"electron_barrier_eV": "The substrate's conduction edge less the Fermi level.", "hole_barrier_eV": "The Fermi level less the substrate's valence edge.", "work_of_separation_J_per_m2": "The energy to part the interface into two relaxed slabs, with the film still strained.", "shortest_distance_across_A": "The shortest distance between an atom of the substrate and one of the film.", "interface_dipole_eV": "How far joining raises the film's levels against the substrate's, from where a common vacuum level puts them."}, "search": ["the learned potential PET-MAD, with D3's dispersion, relaxed 32 placings, and has a work of separation of 2.27 J/m² for this one", "HfO₂ ends, before relaxing and in one cell of its face, in O, Hf at 0.7 Å, O at 1.5 Å, O at 2.9 Å", "Hf ends, before relaxing and in one cell of its face, in Hf, Hf at 2.5 Å"], "other_endings": [], "bonding": "shortest distance across 2.10 Å (Hf–O, the film's atom first); contacts within 1.17 times their covalent radii and 0.7 Å of both atoms' shortest: Hf–O 18.2 per nm² at 2.10–2.70 Å, Hf–Hf 3.0 per nm² at 3.10 Å", "structure": {"cell_A": [[0.0, 6.17, 0.0], [-5.344, -3.085, 0.0], [0.0, 0.0, 44.8]], "symbols": "O Hf O O Hf O O Hf O O Hf O O Hf O O Hf O O Hf O O Hf O O Hf O O Hf O O Hf O O Hf O O Hf O O Hf O O Hf O O Hf O O Hf O O Hf O O Hf O O Hf O O Hf O Hf Hf Hf Hf Hf Hf Hf Hf Hf Hf Hf Hf Hf Hf Hf Hf Hf Hf Hf Hf", "substrate_atoms": 63, "positions_from_the_learned_potential_A": [[-3.56, 2.06, 6.74], [-3.57, -0.01, 7.54], [-1.78, 1.03, 8.28], [-3.56, -0.0, 9.68], [-1.79, 1.03, 10.42], [-3.56, 2.06, 11.15], [-1.78, 1.03, 12.61], [-3.56, 2.06, 13.34], [-3.56, 0.0, 14.07], [-3.56, 2.06, 15.52], [-3.56, 0.0, 16.25], [-1.78, 1.03, 16.98], [-3.56, 0.0, 18.43], [-1.78, 1.03, 19.16], [-3.56, 2.06, 19.89], [-1.79, 1.02, 21.35], [-3.56, 2.08, 22.02], [-3.56, 0.11, 22.86], [-3.58, 2.3, 24.42], [-3.57, 0.14, 24.92], [-1.83, 1.0, 25.71], [-5.34, -1.03, 6.74], [-0.0, 6.16, 7.54], [-3.56, 4.11, 8.28], [-5.34, 3.08, 9.68], [-3.57, -2.06, 10.42], [-0.0, 2.06, 11.15], [-3.56, -2.06, 12.61], [-5.34, -1.03, 13.34], [-0.0, 0.0, 14.07], [-5.34, -1.03, 15.52], [-0.0, 0.0, 16.25], [-3.56, -2.06, 16.98], [-0.0, 0.0, 18.43], [-3.56, 4.11, 19.16], [-5.34, -1.03, 19.89], [-3.56, -2.04, 21.43], [-0.02, 2.05, 22.01], [-0.06, -0.03, 22.82], [-5.22, -1.11, 24.38], [-0.17, -0.09, 24.95], [-3.43, -1.27, 26.53], [-1.78, 5.14, 6.74], [-1.78, 3.08, 7.54], [-5.34, 1.03, 8.28], [-1.78, 3.08, 9.68], [-0.01, 4.11, 10.42], [-1.78, 5.14, 11.15], [-0.0, 4.11, 12.61], [-1.78, -1.03, 13.34], [-1.78, 3.09, 14.07], [-1.78, -1.03, 15.52], [-1.78, 3.09, 16.25], [-0.0, 4.11, 16.98], [-1.78, 3.09, 18.43], [0.0, 4.11, 19.16], [-1.78, -1.03, 19.89], [-5.34, 1.03, 21.36], [-1.76, 5.13, 22.02], [-1.72, 3.02, 22.83], [-1.88, 5.02, 24.32], [-1.63, 2.99, 25.0], [-5.3, 1.06, 25.91], [-1.81, 1.38, 38.06], [-2.69, 2.93, 35.59], [-1.8, 1.4, 33.01], [-2.67, 2.94, 30.42], [-1.7, 1.4, 27.85], [-1.81, 4.46, 38.06], [-2.69, -0.15, 35.59], [-1.8, 4.48, 33.01], [-2.71, -0.15, 30.39], [-1.79, 4.47, 27.9], [-4.48, -0.17, 38.06], [-0.02, 4.47, 35.59], [-4.47, -0.15, 33.01], [-0.03, 4.49, 30.44], [-4.57, -0.16, 27.96], [-4.48, 2.92, 38.06], [-0.02, 1.39, 35.59], [-4.47, 2.94, 33.01], [-0.02, 1.39, 30.45], [-4.37, 2.97, 27.98]], "relaxed_positions_A": [[-3.56, 2.06, 6.74], [-3.57, -0.01, 7.54], [-1.78, 1.03, 8.28], [-3.56, -0.0, 9.68], [-1.79, 1.03, 10.42], [-3.56, 2.06, 11.15], [-1.78, 1.03, 12.61], [-3.56, 2.06, 13.34], [-3.56, 0.0, 14.07], [-3.56, 2.06, 15.52], [-3.56, 0.0, 16.25], [-1.78, 1.03, 16.98], [-3.56, 0.0, 18.43], [-1.78, 1.03, 19.16], [-3.56, 2.06, 19.89], [-1.8, 1.04, 21.3], [-3.57, 2.08, 22.06], [-3.54, 0.08, 22.79], [-3.63, 2.27, 24.25], [-3.6, 0.21, 24.9], [-1.82, 1.04, 25.48], [-5.34, -1.03, 6.74], [-0.0, 6.16, 7.54], [-3.56, 4.11, 8.28], [-5.34, 3.08, 9.68], [-3.57, -2.06, 10.42], [-0.0, 2.06, 11.15], [-3.56, -2.06, 12.61], [-5.34, -1.03, 13.34], [0.0, 0.0, 14.07], [-5.34, -1.03, 15.52], [0.0, 0.0, 16.25], [-3.56, -2.06, 16.98], [0.0, 0.0, 18.43], [-3.56, 4.11, 19.16], [-5.34, -1.03, 19.89], [-3.55, -2.07, 21.39], [-0.01, 2.02, 22.06], [-0.12, -0.01, 22.79], [-5.14, -1.12, 24.35], [-0.13, -0.08, 25.08], [-3.22, -0.62, 26.73], [-1.78, 5.14, 6.74], [-1.78, 3.08, 7.54], [-5.34, 1.03, 8.28], [-1.78, 3.08, 9.68], [-0.01, 4.11, 10.42], [-1.78, 5.14, 11.15], [0.0, 4.11, 12.61], [-1.78, -1.03, 13.34], [-1.78, 3.09, 14.07], [-1.78, -1.03, 15.52], [-1.78, 3.09, 16.25], [0.0, 4.11, 16.98], [-1.78, 3.09, 18.43], [0.0, 4.11, 19.16], [-1.78, -1.03, 19.89], [-5.34, 1.03, 21.33], [-1.77, 5.13, 22.09], [-1.68, 3.01, 22.82], [-1.92, 5.0, 24.34], [-1.61, 3.0, 25.01], [-5.32, 1.01, 25.88], [-2.2, 0.95, 38.14], [-3.09, 2.5, 35.68], [-2.19, 0.97, 33.09], [-3.06, 2.49, 30.44], [-2.03, 1.0, 27.67], [-2.2, 4.03, 38.14], [-3.09, -0.58, 35.68], [-2.19, 4.05, 33.09], [-3.08, -0.55, 30.48], [-2.21, 4.09, 27.99], [-4.87, -0.59, 38.14], [-0.41, 4.04, 35.68], [-4.86, -0.58, 33.09], [-0.43, 4.04, 30.56], [-4.89, -0.53, 28.01], [-4.87, 2.49, 38.14], [-0.41, 0.96, 35.68], [-4.86, 2.51, 33.09], [-0.43, 0.99, 30.48], [-4.85, 2.52, 28.08]], "largest_force_eV_per_A": 0.069}, "notes_on_the_results": {"warnings": ["The joined cell has rearranged, moving an atom of O in HfO₂ by 1.8 Å, and another search could end elsewhere.", "The crystals have begun to react or mix, and the values include that. These atoms have lost at least half of their shortest bonds to their own crystal, and are bonded to the other: 1 O of HfO₂ (from Hf to Hf)."]}, "run_times": ["structure search with the learned potential PET-MAD and D3 (83 atoms): 199 s on 16 vCPUs (AMD EPYC).", "r²SCAN+rVV10 potentials and edges of a bulk crystal in our DFT code (3 atoms): 7 s on 16 vCPUs (Intel Xeon).", "HSE06 band edges of a bulk crystal in our DFT code (3 atoms): 8 s on 16 vCPUs (Intel Xeon).", "r²SCAN+rVV10 relaxation of a slab in our DFT code, 3 runs (20 to 83 atoms): 54 to 964 s each on 16 vCPUs (AMD EPYC).", "r²SCAN+rVV10 single point of a slab in our DFT code, 3 runs (20 to 83 atoms): 42 to 289 s each on 16 vCPUs (AMD EPYC)."]}